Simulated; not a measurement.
{"material": "Fm-3m PbTe(110) on P6₃/mmc MnTe(11-20)", "family": "junctions of semiconductors and insulators", "design": {"substrate": "MnTe", "film": "PbTe", "fit": 1}, "method": "One abrupt interface between two stoichiometric slabs in vacuum, at 0 K, with the film strained to the substrate. Indices are on the axes of each space group's standard setting. Each crystal was relaxed beforehand in r²SCAN+rVV10 in VASP. The learned potential PET-MAD ranked its faces and endings, and with D3 chose the arrangement, and but for magnetic metals and some other magnets set the film's thinning and inner displacements and each slab's far face, which DFT holds as they are. r²SCAN+rVV10 in our DFT code (PAW, 480 eV, dipole correction) relaxed up to 6 Å on each side of the interface, and the same atoms of each slab alone, for up to three pairs of endings. The values are those of the pair with the highest work of separation less the cost of its two cuts, which is the potential's less what the bare slabs gain in DFT. Band edges are those of the unstrained bulk crystals in HSE06, plus any spin–orbit shift, lined up by the atoms' potentials in each slab's middle, and followed to the interface along any field there. The spin–orbit shifts of PbTe are HSE06's own, on that build. They're how far the whole zone's edges move, against the mean potential, when the coupling is turned on. The spin–orbit shifts of MnTe are from r²SCAN in VASP.", "check_against_measurements": {"summary": "The valence offsets were compared with published measurements on 103 pairs, whatever face was measured, and the conduction offsets on 40, many of them derived from measured gaps. They were 0.91 and 0.93 eV off (root mean square). Half of the valence offsets were within 0.38 eV, but 19 missed by over 1 eV, and the worst by 3.9 eV. Sorted afterwards, those with a face that is said to be made neutral by a partly filled plane, or with a warning of a field, did no better than predicting no change, and those with a gap of over 6 eV were about 1.2 eV off. The work and the dipole are unchecked. About a fifth of the library was added after this comparison: most of its magnets, ordered alloys and semimetals, every crystal of over 24 atoms, and those with Pr, Nd or a noble gas.", "properties": {"valence offset": {"bar": "missed, with a mean error in a change of 0.92 eV, against a bar of 0.35 and 1.76 for predicting no change", "least_change_taken_as_resolved": "0.95 eV"}, "conduction offset": {"bar": "missed, with a mean error in a change of 0.70 eV, against a bar of 0.35 and 1.42 for predicting no change", "least_change_taken_as_resolved": "0.95 eV"}}}, "known_limit": "Our DFT code often warns that a k-mesh, which is shifted off Γ, lacks the crystal's symmetry. For 107 bulk crystals with that warning, the HSE06 gaps were within 0.1 eV of VASP's. Its effect on the slabs is untested.", "warnings": ["HSE06 can miss a magnet's gap by over 1 eV. It makes those of iron(III)'s and chromium(III)'s oxides too wide, and those of manganese(II)'s compounds too narrow.", "Nothing tests how far the two crystals would react in time, or whether this interface could be grown. Other faces, endings or oxygen contents can give very different values."], "caution": "Some of these results are doubtful; see the notes after them.", "substrate": {"formula": "MnTe", "space_group": "P6_3/mmc", "lattice_lengths_A": [4.113, 4.113, 6.571], "face": "(11-20)", "cells_in_the_ending": 1, "outer_planes_before_relaxing": "Mn₂Te₂, Mn₂Te₂ at 2.1 Å", "on_the_relaxed_bare_face": "each element's outermost atom lies at a depth of 0.0 Å for Te and 0.7 Å for Mn", "space_group_note": "The group is that without the spins. The cell was relaxed in a magnetic order of lower symmetry.", "hse06_gap_eV": 1.07, "r2scan_rvv10_gap_without_spin_orbit_coupling_eV": 0.75, "spin_orbit_coupling_included": true, "bare_ionisation_energy_eV": 5.01, "bare_electron_affinity_eV": 3.94}, "film": {"formula": "PbTe", "space_group": "Fm-3m", "lattice_lengths_A": [6.508, 6.508, 6.508], "face": "(110)", "cells_in_the_ending": 1, "outer_planes_before_relaxing": "PbTe, PbTe at 2.3 Å", "on_the_relaxed_bare_face": "each element's outermost atom lies at a depth of 0.0 Å for Te and 0.2 Å for Pb", "note": "The lattice lengths are the unstrained crystal's, and the bare levels the strained film's.", "hse06_gap_eV": 0.2, "r2scan_rvv10_gap_without_spin_orbit_coupling_eV": 1.03, "spin_orbit_coupling_included": true, "bare_ionisation_energy_eV": 4.77, "bare_electron_affinity_eV": 4.57}, "fit": "3 cells of PbTe(110) on 2 of MnTe(11-20), with [001] along [0001], in 93.6 Å² and 148 atoms; the film is strained by +3.2% and +1.0% in the plane and −2.3% along its normal", "values": {"valence_offset_eV": -0.23, "conduction_offset_eV": -1.09, "work_of_separation_J_per_m2": 0.44, "shortest_distance_across_A": 2.85, "interface_dipole_eV": -0.47, "alignment": "a broken gap (type III), with the lower conduction edge in PbTe and the higher valence edge in MnTe"}, "standard_errors": {}, "definitions": {"valence_offset_eV": "The film's valence edge less the substrate's.", "conduction_offset_eV": "The film's conduction edge less the substrate's.", "work_of_separation_J_per_m2": "The energy to part the interface into two relaxed slabs, with the film still strained.", "shortest_distance_across_A": "The shortest distance between an atom of the substrate and one of the film.", "interface_dipole_eV": "How far joining raises the film's levels against the substrate's, from where a common vacuum level puts them."}, "search": ["the learned potential PET-MAD, with D3's dispersion, relaxed 32 placings, and has a work of separation of 0.39 J/m² for this one", "MnTe ends, before relaxing and in one cell of its face, in Mn₂Te₂, Mn₂Te₂ at 2.1 Å", "PbTe ends, before relaxing and in one cell of its face, in PbTe, PbTe at 2.3 Å", "the potential has no spin, and was given Mg in place of Mn"], "other_endings": [], "bonding": "shortest distance across 2.85 Å (Te–Mn, the film's atom first); contacts within 1.17 times their covalent radii and 0.7 Å of both atoms' shortest: Te–Mn 2.1 per nm² at 2.85–2.88 Å, Pb–Te 1.1 per nm² at 3.31 Å", "magnetism": ["bulk MnTe is antiferromagnetic, with 4.3 µB on Mn, which came lowest from 6 collinear starts in VASP's r²SCAN before it was relaxed, by 33 meV for each magnetic atom; longer and non-collinear orders weren't tried, and the real crystal's may differ", "in our DFT code's spheres, which differ from VASP's, its magnetic atoms nearest the interface have 4.2 to 4.4 µB on Mn, against 4.3 µB on Mn at the bare face; inside the slab they have 4.4 µB on Mn", "MnTe's cells are counted as magnetic ones, and its slab's moments needn't cancel", "MnTe's spin–orbit shifts are for one arbitrary direction of its spins", "with spins started as in the bulk, the joined cell has 0.0 µB, and its parts 0.0"], "moments_of_the_structures_atoms_bohr_magnetons": [4.36, -4.36, 0.0, -0.0, 4.42, -4.42, 0.0, 0.0, 4.37, -4.37, 0.0, -0.0, 4.38, -4.38, 0.0, 0.0, 4.35, -4.35, 0.0, -0.0, 4.35, -4.35, 0.0, 0.0, 4.35, -4.35, 0.0, -0.0, 4.37, -4.37, 0.0, 0.0, 4.37, -4.33, -0.0, -0.0, 4.43, -4.35, 0.02, 0.02, 4.21, -4.38, -0.01, -0.01, 4.36, -4.36, 0.0, -0.0, 4.42, -4.42, 0.0, 0.0, 4.37, -4.37, 0.0, -0.0, 4.38, -4.38, 0.0, 0.0, 4.35, -4.35, 0.0, 0.0, 4.35, -4.35, 0.0, 0.0, 4.35, -4.35, 0.0, 0.0, 4.36, -4.36, 0.0, 0.0, 4.37, -4.34, -0.0, -0.0, 4.35, -4.33, 0.01, 0.01, 4.21, -4.38, -0.0, -0.01, 0.0, 0.0, -0.0, 0.0, 0.0, 0.0, -0.0, 0.0, 0.0, 0.0, -0.0, 0.0, -0.0, 0.0, -0.0, -0.0, -0.01, 0.01, -0.0, -0.0, 0.0, 0.0, -0.0, 0.0, 0.0, 0.0, -0.0, 0.0, 0.0, 0.0, 0.0, 0.0, -0.0, 0.0, 0.0, 0.0, -0.0, -0.0, -0.01, 0.0, 0.0, 0.0, 0.0, 0.0, 0.0, 0.0, -0.0, 0.0, 0.0, 0.0, -0.0, 0.0, -0.0, 0.0, -0.0, 0.0, -0.0, 0.0, -0.0, -0.0], "structure": {"cell_A": [[6.571, 0.0, 0.0], [0.0, 14.247, 0.0], [0.0, 0.0, 60.48]], "symbols": "Mn Mn Te Te Mn Mn Te Te Mn Mn Te Te Mn Mn Te Te Mn Mn Te Te Mn Mn Te Te Mn Mn Te Te Mn Mn Te Te Mn Mn Te Te Mn Mn Te Te Mn Mn Te Te Mn Mn Te Te Mn Mn Te Te Mn Mn Te Te Mn Mn Te Te Mn Mn Te Te Mn Mn Te Te Mn Mn Te Te Mn Mn Te Te Mn Mn Te Te Mn Mn Te Te Mn Mn Te Te Pb Te Pb Te Pb Te Pb Te Pb Te Pb Te Pb Te Pb Te Pb Te Pb Te Pb Te Pb Te Pb Te Pb Te Pb Te Pb Te Pb Te Pb Te Pb Te Pb Te Pb Te Pb Te Pb Te Pb Te Pb Te Pb Te Pb Te Pb Te Pb Te Pb Te", "substrate_atoms": 88, "positions_from_the_learned_potential_A": [[6.57, 0.0, 8.69], [3.28, 0.0, 8.7], [4.93, 4.98, 7.94], [1.64, 2.15, 7.94], [6.56, 3.57, 10.11], [3.28, 3.56, 10.11], [4.93, 1.29, 10.54], [1.64, 5.83, 10.54], [6.57, 0.0, 12.65], [3.28, 0.0, 12.65], [4.93, 4.75, 12.48], [1.64, 2.37, 12.48], [0.0, 3.56, 14.68], [3.29, 3.56, 14.68], [4.93, 1.19, 14.68], [1.64, 5.94, 14.68], [0.0, 0.0, 16.74], [3.29, 0.0, 16.74], [4.93, 4.75, 16.74], [1.64, 2.37, 16.74], [0.0, 3.56, 18.8], [3.29, 3.56, 18.8], [4.93, 1.19, 18.8], [1.64, 5.94, 18.8], [0.0, 0.0, 20.85], [3.29, 0.0, 20.85], [4.93, 4.75, 20.85], [1.64, 2.37, 20.85], [0.0, 3.56, 22.91], [3.29, 3.56, 22.91], [4.93, 1.19, 22.91], [1.64, 5.94, 22.91], [6.56, 0.03, 24.98], [3.28, 0.03, 24.95], [4.95, 4.73, 25.11], [1.62, 2.4, 25.09], [6.56, 3.56, 27.3], [3.25, 3.54, 27.42], [4.78, 1.24, 27.14], [1.8, 5.88, 27.16], [6.53, 14.18, 28.73], [3.17, 14.04, 29.33], [5.12, 5.04, 29.54], [1.47, 2.14, 29.45], [6.57, 7.12, 8.69], [3.28, 7.12, 8.7], [4.93, 12.1, 7.94], [1.64, 9.27, 7.94], [6.56, 10.69, 10.11], [3.28, 10.68, 10.11], [4.93, 8.42, 10.54], [1.64, 12.96, 10.54], [6.57, 7.12, 12.65], [3.28, 7.12, 12.65], [4.93, 11.87, 12.48], [1.64, 9.5, 12.48], [0.0, 10.68, 14.68], [3.29, 10.68, 14.68], [4.93, 8.31, 14.68], [1.64, 13.06, 14.68], [0.0, 7.12, 16.74], [3.29, 7.12, 16.74], [4.93, 11.87, 16.74], [1.64, 9.5, 16.74], [0.0, 10.68, 18.8], [3.29, 10.68, 18.8], [4.93, 8.31, 18.8], [1.64, 13.06, 18.8], [0.0, 7.12, 20.85], [3.29, 7.12, 20.85], [4.93, 11.87, 20.85], [1.64, 9.5, 20.85], [0.0, 10.68, 22.91], [3.29, 10.68, 22.91], [4.93, 8.31, 22.91], [1.64, 13.06, 22.91], [0.01, 7.1, 24.98], [3.29, 7.1, 24.96], [4.94, 11.88, 25.06], [1.64, 9.48, 25.06], [0.01, 10.68, 27.22], [3.27, 10.67, 27.28], [4.84, 8.36, 27.08], [1.74, 12.99, 27.05], [0.09, 7.24, 28.76], [3.33, 7.31, 29.34], [5.08, 11.92, 29.43], [1.53, 9.51, 29.43], [3.33, 10.46, 52.37], [6.32, 10.46, 52.54], [6.39, 8.08, 50.48], [3.08, 8.08, 50.38], [3.11, 10.46, 48.02], [6.4, 10.46, 48.02], [6.4, 8.09, 45.78], [3.11, 8.09, 45.78], [3.11, 10.46, 43.53], [6.4, 10.46, 43.53], [6.4, 8.09, 41.28], [3.11, 8.09, 41.28], [3.11, 10.46, 39.03], [6.4, 10.46, 39.03], [6.4, 8.09, 36.78], [3.11, 8.09, 36.78], [3.1, 10.41, 34.34], [6.45, 10.36, 34.38], [6.48, 7.98, 32.39], [3.42, 7.89, 32.26], [3.33, 0.96, 52.37], [6.32, 0.96, 52.54], [6.39, 12.83, 50.48], [3.08, 12.83, 50.38], [3.11, 0.96, 48.02], [6.4, 0.96, 48.02], [6.4, 12.83, 45.78], [3.11, 12.83, 45.78], [3.11, 0.96, 43.53], [6.4, 0.96, 43.53], [6.4, 12.83, 41.28], [3.11, 12.83, 41.28], [3.11, 0.96, 39.03], [6.4, 0.96, 39.03], [6.4, 12.83, 36.78], [3.11, 12.83, 36.78], [2.97, 1.04, 34.37], [6.27, 1.0, 34.54], [6.23, 12.85, 32.48], [2.65, 13.09, 32.1], [3.33, 5.71, 52.37], [6.32, 5.71, 52.54], [6.39, 3.33, 50.48], [3.08, 3.33, 50.38], [3.11, 5.71, 48.02], [6.4, 5.71, 48.02], [6.4, 3.34, 45.78], [3.11, 3.34, 45.78], [3.11, 5.71, 43.53], [6.4, 5.71, 43.53], [6.4, 3.34, 41.28], [3.11, 3.34, 41.28], [3.11, 5.71, 39.03], [6.4, 5.71, 39.03], [6.4, 3.34, 36.78], [3.11, 3.34, 36.78], [3.25, 5.6, 34.45], [6.56, 5.71, 34.48], [6.24, 3.44, 32.16], [3.18, 3.37, 32.45]], "relaxed_positions_A": [[6.57, 0.0, 8.69], [3.28, 0.0, 8.7], [4.93, 4.98, 7.94], [1.64, 2.15, 7.94], [6.56, 3.57, 10.11], [3.28, 3.56, 10.11], [4.93, 1.29, 10.54], [1.64, 5.83, 10.54], [6.57, 0.0, 12.65], [3.28, 0.0, 12.65], [4.93, 4.75, 12.48], [1.64, 2.37, 12.48], [0.0, 3.56, 14.68], [3.29, 3.56, 14.68], [4.93, 1.19, 14.68], [1.64, 5.94, 14.68], [0.0, 0.0, 16.74], [3.29, 0.0, 16.74], [4.93, 4.75, 16.74], [1.64, 2.37, 16.74], [0.0, 3.56, 18.8], [3.29, 3.56, 18.8], [4.93, 1.19, 18.8], [1.64, 5.94, 18.8], [0.0, 0.0, 20.85], [3.29, 0.0, 20.85], [4.93, 4.75, 20.85], [1.64, 2.37, 20.85], [0.0, 3.56, 22.91], [3.29, 3.56, 22.91], [4.93, 1.19, 22.91], [1.64, 5.94, 22.91], [6.55, 0.02, 24.95], [3.28, 0.03, 24.95], [4.95, 4.73, 25.06], [1.61, 2.39, 25.03], [6.51, 3.58, 27.29], [3.16, 3.46, 27.27], [4.78, 1.23, 27.1], [1.79, 5.88, 27.12], [6.52, 14.16, 28.68], [3.11, 13.99, 29.23], [5.15, 5.1, 29.43], [1.44, 2.09, 29.3], [6.57, 7.12, 8.69], [3.28, 7.12, 8.7], [4.93, 12.1, 7.94], [1.64, 9.27, 7.94], [6.56, 10.69, 10.11], [3.28, 10.68, 10.11], [4.93, 8.42, 10.54], [1.64, 12.96, 10.54], [6.57, 7.12, 12.65], [3.28, 7.12, 12.65], [4.93, 11.87, 12.48], [1.64, 9.5, 12.48], [0.0, 10.68, 14.68], [3.29, 10.68, 14.68], [4.93, 8.31, 14.68], [1.64, 13.06, 14.68], [0.0, 7.12, 16.74], [3.29, 7.12, 16.74], [4.93, 11.87, 16.74], [1.64, 9.5, 16.74], [0.0, 10.68, 18.8], [3.29, 10.68, 18.8], [4.93, 8.31, 18.8], [1.64, 13.06, 18.8], [0.0, 7.12, 20.85], [3.29, 7.12, 20.85], [4.93, 11.87, 20.85], [1.64, 9.5, 20.85], [0.0, 10.68, 22.91], [3.29, 10.68, 22.91], [4.93, 8.31, 22.91], [1.64, 13.06, 22.91], [0.01, 7.09, 24.96], [3.3, 7.08, 24.96], [4.93, 11.88, 25.01], [1.64, 9.47, 25.0], [0.01, 10.67, 27.13], [3.27, 10.66, 27.2], [4.86, 8.36, 27.03], [1.72, 12.99, 26.98], [0.1, 7.25, 28.74], [3.35, 7.31, 29.22], [5.07, 11.92, 29.23], [1.53, 9.5, 29.24], [3.35, 10.47, 52.18], [6.34, 10.47, 52.35], [6.41, 8.09, 50.29], [3.09, 8.09, 50.18], [3.13, 10.47, 47.83], [6.42, 10.47, 47.83], [6.42, 8.1, 45.58], [3.13, 8.1, 45.58], [3.13, 10.47, 43.34], [6.42, 10.47, 43.34], [6.42, 8.1, 41.09], [3.13, 8.1, 41.09], [3.13, 10.47, 38.84], [6.42, 10.47, 38.84], [6.42, 8.1, 36.59], [3.13, 8.1, 36.59], [3.12, 10.4, 34.29], [6.43, 10.4, 34.2], [6.47, 8.0, 32.17], [3.4, 7.91, 32.03], [3.35, 0.97, 52.18], [6.34, 0.97, 52.35], [6.41, 12.84, 50.29], [3.09, 12.84, 50.18], [3.13, 0.97, 47.83], [6.42, 0.97, 47.83], [6.42, 12.84, 45.58], [3.13, 12.84, 45.58], [3.13, 0.97, 43.34], [6.42, 0.97, 43.34], [6.42, 12.84, 41.09], [3.13, 12.84, 41.09], [3.13, 0.97, 38.84], [6.42, 0.97, 38.84], [6.42, 12.84, 36.59], [3.13, 12.84, 36.59], [2.98, 1.04, 34.21], [6.29, 1.0, 34.34], [6.27, 12.88, 32.26], [2.74, 13.1, 31.91], [3.35, 5.72, 52.18], [6.34, 5.72, 52.35], [6.41, 3.34, 50.29], [3.09, 3.34, 50.18], [3.13, 5.72, 47.83], [6.42, 5.72, 47.83], [6.42, 3.35, 45.58], [3.13, 3.35, 45.58], [3.13, 5.72, 43.34], [6.42, 5.72, 43.34], [6.42, 3.35, 41.09], [3.13, 3.35, 41.09], [3.13, 5.72, 38.84], [6.42, 5.72, 38.84], [6.42, 3.35, 36.59], [3.13, 3.35, 36.59], [3.27, 5.62, 34.25], [6.57, 5.73, 34.3], [6.25, 3.44, 32.08], [3.19, 3.36, 32.26]], "largest_force_eV_per_A": 0.076}, "notes_on_the_results": {"warnings": ["Spin–orbit coupling may close or invert PbTe's gap, so its edges may be out by a few tenths of an eV.", "The gap is broken only by edges that were corrected afterwards, with no charge allowed to follow.", "The comparison with measurements had no search of the whole zone, and took every spin–orbit shift from r²SCAN, so it doesn't test how the edges of PbTe are found here."]}, "run_times": ["structure search with the learned potential PET-MAD and D3 (148 atoms): 241 s on 16 vCPUs (AMD EPYC).", "r²SCAN+rVV10 potentials and edges of a bulk crystal in our DFT code, 2 runs (2 to 4 atoms): 6 to 8 s each on 16 vCPUs (AMD EPYC, Intel Xeon).", "HSE06 band edges of a bulk crystal in our DFT code, 2 runs (2 to 4 atoms): 7 to 14 s each on 16 vCPUs (AMD EPYC).", "r²SCAN+rVV10 relaxation of a slab in our DFT code (148 atoms): 4,102 s on 60 vCPUs (Intel Xeon).", "r²SCAN+rVV10 single point of a slab in our DFT code (148 atoms): 981 s on 60 vCPUs (Intel Xeon).", "r²SCAN+rVV10 relaxation of a slab in our DFT code, 2 runs (60 to 88 atoms): 50 to 607 s each on 16 vCPUs (AMD EPYC).", "r²SCAN+rVV10 single point of a slab in our DFT code, 2 runs (60 to 88 atoms): 73 to 160 s each on 16 vCPUs (AMD EPYC).", "HSE06 band edges of MnTe, at listed points and over the zone, in our DFT code (4 atoms): 14 s on 16 vCPUs (AMD EPYC).", "HSE06 band edges of PbTe, at listed points and over the zone, in our DFT code (2 atoms): 8 s on 16 vCPUs (AMD EPYC).", "HSE06 band edges of PbTe over the zone, without and with spin–orbit coupling, each started from r²SCAN, in our DFT code (2 atoms): 23 s on 16 vCPUs (Intel Xeon)."]}